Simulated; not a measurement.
{"series": "The size of P on a site of Ga in crystals with a gap, at the charge +2", "what_changes": "the host", "about": "These values are gathered from the members' own records, and the series may have further members that aren't given here. A pair of members is compared in the methods that have both. The methods disagree on it if two put it in opposite orders, each by more than any stated margin, and it's otherwise too close to tell if one is within that margin. Signs are counted likewise. A percentage is null where the mean size is within the margin. Agreement between methods doesn't show that they're right.", "quantities": [{"quantity": "the relaxation volume with the Fermi level tied to the conduction band's edge, in Å³", "methods_and_checks": ["Plane-wave PAW DFT, from supercells' stresses, with each method on its own lattice. Against measurements, and as a share of their mean size, HSE06 missed the volumes of 12 dopants in Si, Ge, GaAs and diamond by 20% on average, the pressure shifts of 16 levels in Si, Ge, GaAs and InP by 19%, and the traceless dipoles of 6 defects in Si and diamond by 26%, with every clear sign right. Most of those levels' shifts are largely the band's own. No other host was checked, and so no oxide or nitride."], "members": [{"member": "wurtzite GaN", "HSE06": 7.0, "DD-r²SCAN": 6.9, "r²SCAN": 6.8}, {"member": "zinc-blende GaAs", "HSE06": 38.2, "DD-r²SCAN": 37.6, "r²SCAN": 37.1}, {"member": "zinc-blende GaP", "HSE06": -8.4, "DD-r²SCAN": -7.4, "r²SCAN": -7.3}, {"member": "β-Ga2O3", "HSE06": 12.8, "DD-r²SCAN": 12.1, "r²SCAN": 11.9}], "agreement": {"margin": 0.7, "all methods": {"on_each_member's_sign": {"agree": 4, "disagree": 0}, "on_each_pair's_order": {"agree": 6, "disagree": 0}}, "DD-r²SCAN against HSE06": {"on_each_member's_sign": {"agree": 4, "disagree": 0}, "on_each_pair's_order": {"agree": 6, "disagree": 0}, "mean_difference": -0.1, "mean_absolute_difference_as_percent_of_the_mean_size": 3.6, "mean_absolute_difference_in_changes_between_members_as_percent_of_their_mean_size": 3.8}, "r²SCAN against HSE06": {"on_each_member's_sign": {"agree": 4, "disagree": 0}, "on_each_pair's_order": {"agree": 6, "disagree": 0}, "mean_difference": -0.275, "mean_absolute_difference_as_percent_of_the_mean_size": 5.0, "mean_absolute_difference_in_changes_between_members_as_percent_of_their_mean_size": 5.0}}}]}